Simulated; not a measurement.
{"material": "P2₁/c NdPO₄(001) on I4₁/amd LuVO₄(100)", "family": "junctions of semiconductors and insulators", "design": {"substrate": "LuVO4", "film": "NdPO4", "fit": 1}, "method": "One abrupt interface between two stoichiometric slabs in vacuum, at 0 K, with the film strained to the substrate. Indices are on the axes of each space group's standard setting. Each crystal was relaxed beforehand in r²SCAN+rVV10 in VASP. The learned potential PET-MAD ranked its faces and endings, and with D3 chose the arrangement, and but for magnetic metals and some other magnets set the film's thinning and inner displacements and each slab's far face, which DFT holds as they are. r²SCAN+rVV10 in our DFT code (PAW, 480 eV, dipole correction) relaxed up to 6 Å on each side of the interface, and the same atoms of each slab alone, for up to three pairs of endings. The values are those of the pair with the highest work of separation less the cost of its two cuts, which is the potential's less what the bare slabs gain in DFT. Band edges are those of the unstrained bulk crystals in HSE06, plus any spin–orbit shift from r²SCAN in VASP, lined up by the atoms' potentials in each slab's middle, and followed to the interface along any field there.", "check_against_measurements": {"summary": "The valence offsets were compared with published measurements on 103 pairs, whatever face was measured, and the conduction offsets on 40, many of them derived from measured gaps. They were 0.91 and 0.93 eV off (root mean square). Half of the valence offsets were within 0.38 eV, but 19 missed by over 1 eV, and the worst by 3.9 eV. Sorted afterwards, those with a face that is said to be made neutral by a partly filled plane, or with a warning of a field, did no better than predicting no change, and those with a gap of over 6 eV were about 1.2 eV off. The work and the dipole are unchecked. About a fifth of the library was added after this comparison: most of its magnets, ordered alloys and semimetals, every crystal of over 24 atoms, and those with Pr, Nd or a noble gas.", "properties": {"valence offset": {"bar": "missed, with a mean error in a change of 0.92 eV, against a bar of 0.35 and 1.76 for predicting no change", "least_change_taken_as_resolved": "0.95 eV"}, "conduction offset": {"bar": "missed, with a mean error in a change of 0.70 eV, against a bar of 0.35 and 1.42 for predicting no change", "least_change_taken_as_resolved": "0.95 eV"}}}, "known_limit": "Where our DFT code holds a lanthanide's 4f shell in the core, it uses pslibrary's PAW files with an added f projector. That projector was set by agreement with VASP, so a repeat in VASP isn't wholly independent.", "warnings": ["The 4f electrons of Nd and Lu are held in the core, as for a trivalent atom, by pslibrary's PAW files with an added f projector that was set by agreement with VASP.", "In real NdPO₄, 4f levels can lie inside this gap, which may then be narrower by half an eV or more, and neither code has them.", "Nothing tests how far the two crystals would react in time, or whether this interface could be grown. Other faces, endings or oxygen contents can give very different values."], "substrate": {"formula": "LuVO4", "space_group": "I4_1/amd", "lattice_lengths_A": [6.945, 6.945, 6.195], "face": "(100)", "cells_in_the_ending": 1, "outer_planes_before_relaxing": "O₂, Lu₂V₂O₄ at 1.3 Å, O₂ at 2.6 Å", "on_the_relaxed_bare_face": "each element's outermost atom lies at a depth of 0.0 Å for O, 1.2 Å for V and 1.3 Å for Lu", "hse06_gap_eV": 4.42, "r2scan_rvv10_gap_without_spin_orbit_coupling_eV": 3.26, "spin_orbit_coupling_included": true, "bare_ionisation_energy_eV": 8.71, "bare_electron_affinity_eV": 4.29}, "film": {"formula": "NdPO4", "space_group": "P2_1/c", "lattice_lengths_A": [6.391, 6.945, 8.117], "face": "(001)", "cells_in_the_ending": 1, "outer_planes_before_relaxing": "O, O₂ at 0.6 Å, NdP at 1.2 Å, NdO₂ at 1.5 Å", "on_the_relaxed_bare_face": "each element's outermost atom lies at a depth of 0.0 Å for O, 1.0 Å for P and 1.4 Å for Nd", "note": "The lattice lengths are the unstrained crystal's, and the bare levels the strained film's.", "hse06_gap_eV": 7.51, "r2scan_rvv10_gap_without_spin_orbit_coupling_eV": 6.37, "spin_orbit_coupling_included": true, "bare_ionisation_energy_eV": 8.88, "bare_electron_affinity_eV": 1.36}, "fit": "1 cell of NdPO₄(001) on 1 of LuVO₄(100), with [100] along [001], in 43.0 Å² and 144 atoms; the film is strained by +0.0% and −3.1% in the plane and +1.3% along its normal", "values": {"valence_offset_eV": -0.55, "conduction_offset_eV": 2.54, "work_of_separation_J_per_m2": 1.49, "shortest_distance_across_A": 2.23, "interface_dipole_eV": -0.38, "alignment": "straddling (type I), with the lower conduction edge in LuVO₄ and the higher valence edge in LuVO₄"}, "standard_errors": {}, "definitions": {"valence_offset_eV": "The film's valence edge less the substrate's.", "conduction_offset_eV": "The film's conduction edge less the substrate's.", "work_of_separation_J_per_m2": "The energy to part the interface into two relaxed slabs, with the film still strained.", "shortest_distance_across_A": "The shortest distance between an atom of the substrate and one of the film.", "interface_dipole_eV": "How far joining raises the film's levels against the substrate's, from where a common vacuum level puts them."}, "search": ["the learned potential PET-MAD, with D3's dispersion, relaxed 32 placings, and has a work of separation of 1.32 J/m² for this one", "LuVO₄ ends, before relaxing and in one cell of its face, in O₂, Lu₂V₂O₄ at 1.3 Å, O₂ at 2.6 Å", "NdPO₄ ends, before relaxing and in one cell of its face, in O, O₂ at 0.6 Å, NdP at 1.2 Å, NdO₂ at 1.5 Å", "the potential has no spin, and was given La in place of Nd"], "other_endings": [], "bonding": "shortest distance across 2.23 Å (O–Lu, the film's atom first); contacts within 1.17 times their covalent radii and 0.7 Å of both atoms' shortest: O–Lu 4.6 per nm² at 2.23–2.43 Å, Nd–O 4.6 per nm² at 2.34–2.42 Å", "structure": {"cell_A": [[6.195, 0.0, 0.0], [0.0, 6.945, 0.0], [0.0, 0.0, 53.76]], "symbols": "O O Lu Lu V V O O O O O O O O Lu Lu V V O O O O O O O O Lu Lu V V O O O O O O O O Lu Lu V V O O O O O O O O Lu Lu V V O O O O O O O O Lu Lu V V O O O O O O O O O P Nd O O Nd P O O O O O O P Nd O O Nd P O O O O O O P Nd O O Nd P O O O O O O P Nd O O Nd P O O O O O O P Nd O O Nd P O O O O O O P Nd O O Nd P O O O", "substrate_atoms": 72, "positions_from_the_learned_potential_A": [[5.01, 3.47, 6.56], [5.84, 0.0, 6.56], [1.53, 6.94, 7.9], [3.13, 3.47, 7.9], [6.17, 3.47, 7.74], [4.67, 6.94, 7.74], [1.12, 2.18, 7.69], [3.53, 1.29, 7.7], [1.13, 4.76, 7.69], [3.53, 5.65, 7.69], [5.71, 6.94, 9.13], [5.14, 3.47, 9.13], [2.0, 6.94, 10.02], [2.66, 3.47, 10.02], [4.67, 3.47, 11.3], [6.18, 0.0, 11.3], [3.09, 6.94, 11.33], [1.56, 3.47, 11.33], [4.17, 5.64, 11.34], [0.47, 4.78, 11.33], [4.18, 1.3, 11.33], [0.48, 2.17, 11.33], [2.64, 3.47, 12.64], [2.0, 0.0, 12.64], [5.1, 3.47, 13.49], [5.74, 6.95, 13.49], [1.55, 0.0, 14.8], [3.1, 3.47, 14.8], [0.0, 3.47, 14.8], [4.65, 0.0, 14.8], [1.1, 2.16, 14.8], [3.55, 1.31, 14.8], [1.1, 4.78, 14.8], [3.55, 5.64, 14.8], [5.74, 0.0, 16.11], [5.1, 3.47, 16.11], [2.0, 0.0, 16.97], [2.64, 3.47, 16.97], [4.65, 3.47, 18.28], [0.0, 0.0, 18.28], [3.1, 0.0, 18.28], [1.55, 3.47, 18.28], [4.19, 5.64, 18.28], [0.45, 4.78, 18.28], [4.19, 1.31, 18.28], [0.45, 2.16, 18.28], [2.64, 3.47, 19.59], [2.0, 0.0, 19.59], [5.1, 3.47, 20.44], [5.74, 6.95, 20.44], [1.57, 0.01, 21.78], [3.11, 3.48, 21.73], [0.0, 3.47, 21.74], [4.67, 0.01, 21.77], [1.09, 2.17, 21.73], [3.57, 1.3, 21.76], [1.09, 4.78, 21.75], [3.58, 5.65, 21.79], [5.75, 0.03, 23.1], [5.11, 3.45, 23.05], [2.02, 0.06, 23.99], [2.64, 3.43, 23.89], [4.66, 3.48, 25.2], [6.14, 6.95, 25.32], [3.05, 6.94, 25.33], [1.55, 3.48, 25.18], [4.18, 5.66, 25.24], [0.46, 4.78, 25.13], [4.16, 1.31, 25.43], [0.47, 2.17, 25.24], [2.69, 3.59, 26.45], [1.9, 6.82, 26.59], [5.1, 5.64, 47.2], [3.03, 0.07, 46.49], [4.92, 2.66, 46.49], [3.98, 5.84, 46.19], [0.83, 5.81, 45.79], [0.63, 1.22, 45.72], [2.99, 4.65, 46.04], [2.84, 2.29, 45.39], [5.86, 2.35, 45.35], [4.73, 6.06, 44.84], [0.59, 3.52, 44.95], [5.01, 2.01, 44.1], [2.53, 0.4, 43.73], [0.73, 5.77, 43.14], [2.56, 3.1, 43.06], [1.59, 6.93, 42.59], [4.66, 0.0, 42.52], [4.37, 4.56, 42.22], [0.62, 1.08, 42.17], [0.34, 3.47, 42.06], [3.42, 3.42, 41.85], [2.48, 6.55, 41.41], [4.3, 2.26, 41.35], [2.46, 3.76, 40.71], [0.19, 5.4, 40.42], [4.55, 6.9, 39.78], [0.18, 2.6, 39.72], [5.44, 5.75, 39.28], [2.31, 5.71, 39.14], [2.06, 1.16, 38.92], [4.46, 4.64, 38.9], [4.21, 2.24, 38.69], [1.08, 2.28, 38.54], [0.15, 6.07, 38.1], [1.96, 3.43, 38.04], [0.13, 1.93, 37.4], [4.06, 0.28, 37.11], [2.22, 5.73, 36.47], [4.04, 3.09, 36.41], [3.1, 6.88, 35.97], [6.17, 6.92, 35.82], [5.92, 4.52, 35.61], [2.12, 1.05, 35.59], [1.88, 3.45, 35.37], [4.94, 3.41, 35.23], [4.01, 6.55, 34.79], [5.83, 2.26, 34.73], [3.99, 3.76, 34.09], [1.72, 5.4, 33.8], [6.08, 6.9, 33.16], [1.71, 2.6, 33.1], [0.79, 5.75, 32.64], [3.87, 5.71, 32.46], [3.58, 1.16, 32.28], [6.03, 4.62, 32.26], [5.72, 2.22, 31.98], [2.6, 2.28, 31.92], [1.67, 6.12, 31.46], [3.44, 3.48, 31.44], [1.68, 1.91, 30.75], [5.44, 0.22, 30.23], [3.67, 5.7, 29.32], [5.42, 3.1, 29.75], [4.58, 6.9, 28.97], [1.43, 6.92, 29.02], [0.98, 4.56, 28.77], [3.6, 1.1, 28.72], [3.15, 3.41, 28.77], [0.06, 3.37, 28.49], [5.48, 6.7, 27.76], [0.97, 2.2, 28.16], [5.23, 3.64, 27.39]], "relaxed_positions_A": [[5.01, 3.47, 6.56], [5.84, 0.0, 6.56], [1.53, 6.94, 7.9], [3.13, 3.47, 7.9], [6.17, 3.47, 7.74], [4.67, 6.94, 7.74], [1.12, 2.18, 7.69], [3.53, 1.29, 7.7], [1.13, 4.76, 7.69], [3.53, 5.65, 7.69], [5.71, 6.94, 9.13], [5.14, 3.47, 9.13], [2.0, 6.94, 10.02], [2.66, 3.47, 10.02], [4.67, 3.47, 11.3], [6.18, 0.0, 11.3], [3.09, 6.94, 11.33], [1.56, 3.47, 11.33], [4.17, 5.64, 11.34], [0.47, 4.78, 11.33], [4.18, 1.3, 11.33], [0.48, 2.17, 11.33], [2.64, 3.47, 12.64], [2.0, 0.0, 12.64], [5.1, 3.47, 13.49], [5.74, 6.95, 13.49], [1.55, 0.0, 14.8], [3.1, 3.47, 14.8], [0.0, 3.47, 14.8], [4.65, 0.0, 14.8], [1.1, 2.16, 14.8], [3.55, 1.31, 14.8], [1.1, 4.78, 14.8], [3.55, 5.64, 14.8], [5.74, 0.0, 16.11], [5.1, 3.47, 16.11], [2.0, 0.0, 16.97], [2.64, 3.47, 16.97], [4.65, 3.47, 18.28], [0.0, 0.0, 18.28], [3.1, 0.0, 18.28], [1.55, 3.47, 18.28], [4.19, 5.64, 18.28], [0.45, 4.78, 18.28], [4.19, 1.31, 18.28], [0.45, 2.16, 18.28], [2.64, 3.47, 19.59], [2.0, 0.0, 19.59], [5.1, 3.47, 20.44], [5.74, 6.95, 20.44], [1.57, 0.0, 21.76], [3.12, 3.47, 21.72], [0.02, 3.47, 21.73], [4.67, 0.0, 21.77], [1.11, 2.17, 21.71], [3.56, 1.3, 21.75], [1.1, 4.78, 21.73], [3.57, 5.64, 21.77], [5.76, 0.02, 23.08], [5.11, 3.46, 23.03], [2.03, 0.04, 23.94], [2.64, 3.43, 23.84], [4.66, 3.48, 25.17], [6.13, 6.94, 25.3], [3.06, 6.94, 25.28], [1.55, 3.47, 25.14], [4.19, 5.66, 25.2], [0.46, 4.78, 25.11], [4.17, 1.3, 25.36], [0.46, 2.16, 25.19], [2.72, 3.57, 26.39], [1.9, 6.82, 26.53], [5.05, 5.63, 46.99], [2.98, 0.06, 46.28], [4.88, 2.64, 46.28], [3.93, 5.83, 45.98], [0.79, 5.79, 45.58], [0.59, 1.2, 45.51], [2.95, 4.63, 45.83], [2.8, 2.27, 45.18], [5.81, 2.33, 45.15], [4.68, 6.05, 44.63], [0.55, 3.5, 44.74], [4.97, 2.0, 43.89], [2.48, 0.38, 43.52], [0.68, 5.75, 42.93], [2.51, 3.08, 42.85], [1.55, 6.91, 42.38], [4.62, -0.02, 42.31], [4.33, 4.54, 42.01], [0.58, 1.06, 41.96], [0.29, 3.45, 41.85], [3.38, 3.4, 41.64], [2.43, 6.54, 41.2], [4.25, 2.24, 41.14], [2.42, 3.74, 40.5], [0.15, 5.38, 40.22], [4.51, 6.88, 39.57], [0.13, 2.58, 39.52], [5.39, 5.73, 39.07], [2.26, 5.69, 38.93], [2.02, 1.15, 38.71], [4.41, 4.62, 38.69], [4.17, 2.22, 38.48], [1.04, 2.26, 38.34], [0.1, 6.06, 37.89], [1.92, 3.41, 37.83], [0.08, 1.91, 37.19], [4.01, 0.27, 36.91], [2.17, 5.71, 36.26], [4.0, 3.07, 36.21], [3.06, 6.86, 35.76], [6.12, 6.9, 35.62], [5.88, 4.5, 35.4], [2.08, 1.03, 35.38], [1.83, 3.43, 35.17], [4.9, 3.39, 35.02], [3.96, 6.54, 34.58], [5.78, 2.24, 34.52], [3.95, 3.74, 33.88], [1.68, 5.38, 33.59], [6.04, 6.88, 32.95], [1.66, 2.58, 32.89], [0.74, 5.72, 32.43], [3.81, 5.69, 32.34], [3.58, 1.14, 32.1], [5.96, 4.59, 32.08], [5.71, 2.19, 31.8], [2.59, 2.25, 31.74], [1.65, 6.07, 31.26], [3.41, 3.46, 31.27], [1.66, 1.85, 30.59], [5.46, 0.23, 30.09], [3.66, 5.71, 29.15], [5.42, 3.12, 29.66], [4.57, 6.93, 28.84], [1.42, 6.94, 28.91], [1.01, 4.58, 28.67], [3.58, 1.12, 28.61], [3.16, 3.41, 28.67], [0.08, 3.38, 28.41], [5.5, 6.75, 27.63], [1.0, 2.22, 28.08], [5.22, 3.64, 27.32]], "largest_force_eV_per_A": 0.017}, "run_times": ["structure search with the learned potential PET-MAD and D3 (144 atoms): 416 s on 16 vCPUs (AMD EPYC).", "r²SCAN+rVV10 potentials and edges of a bulk crystal in our DFT code (12 atoms): 6 s on 16 vCPUs (AMD EPYC).", "HSE06 band edges of a bulk crystal in our DFT code (12 atoms): 53 s on 16 vCPUs (AMD EPYC).", "r²SCAN+rVV10 potentials and edges of a bulk crystal in our DFT code (24 atoms): 10 s on 16 vCPUs (AMD EPYC).", "HSE06 band edges of a bulk crystal in our DFT code (24 atoms): 28 s on 60 vCPUs (AMD EPYC).", "r²SCAN+rVV10 relaxation of a slab in our DFT code, 2 runs (72 to 144 atoms): 258 to 1,709 s each on 16 vCPUs (AMD EPYC).", "r²SCAN+rVV10 single point of a slab in our DFT code, 2 runs (72 to 144 atoms): 147 to 894 s each on 16 vCPUs (AMD EPYC).", "r²SCAN+rVV10 relaxation of a slab in our DFT code (72 atoms): 64 s on 16 vCPUs (AMD EPYC).", "r²SCAN+rVV10 single point of a slab in our DFT code (72 atoms): 35 s on 16 vCPUs (AMD EPYC)."]}